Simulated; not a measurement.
{"series": "A film of HfO₂, 8 cation planes thick, at the polar bulk's lattice, between Ir(110) electrodes", "what_changes": "the film's phase, on a face of the fluorite's cube", "about": "These values are gathered from the members' own records, and the series may have further members that aren't given here. A pair of members is compared in the methods that have both. The methods disagree on it if two put it in opposite orders, each by more than any stated margin, and it's otherwise too close to tell if one is within that margin. Signs are counted likewise. A percentage is null where the mean size is within the margin. Agreement between methods doesn't show that they're right.", "quantities": [{"quantity": "the mean of the two faces' electron barriers, with HSE06's band edges, in eV", "methods_and_checks": ["Each is a shorted, periodic stack at 0 K, relaxed in r²SCAN+rVV10 in VASP from one domain, with interfaces that the learned potential PET-MAD proposed. The other methods are single points on that structure. The electrodes are strained onto the film, by amounts and in cells that can differ between members. An alloy is one ordered arrangement. A stack with an electrode of pure Fe, Co or Ni has collinear spin, and any other has no spin, even if it's magnetic. A barrier is the distance from the Fermi level to the film's band edge, extrapolated to its outermost cations along the straight line of the electrostatic potential at its middle's atoms, whose slope is the field. In a polar (001) fluorite that line is fitted with a tail from each face, which falls to 31% a plane, so its field is the one that the middle would have without the faces' distortions. The values with HSE06's edges are r²SCAN+rVV10's, moved by HSE06's shift of the edge in the film's bulk, so for one bulk their changes are r²SCAN+rVV10's own. These ideal interfaces miss our marks against measured ones, which are rough, oxidised and full of defects. Our 52 barriers with HSE06's edges are a mean of 0.6 eV (28%) off, counting three that we couldn't calculate as wholly wrong, and their changes between electrodes 0.47 eV (94%), with 71% of signs right. In GaN the Fermi level always came out too near the valence band, by up to 1.2 eV. In our own tests, HSE06 in the whole stack differed from its edges alone by a mean of 0.15 eV, and by up to 0.7 (25%). An electrode twice as thick moved two stacks' barriers by up to 0.07 eV (3%), and Quantum ESPRESSO matched VASP's PBEsol barriers to a mean of 0.01 eV (under 1%). Faces of nearly the same energy can have very different barriers, and the search can miss a lower one. Between HfO₂, Hf₀.₅Zr₀.₅O₂ and ZrO₂ on one electrode, beyond the usual shift between those films, 30% of the barriers differed by over 0.25 eV (14% of their mean), and the worst by 2.5 eV, which can reverse the change on switching. So such a difference may come from the face that was found, and not from the film or electrode."], "members": [{"member": "monoclinic (P2₁/c)", "HSE06's edges on r²SCAN+rVV10's line-up": 2.54}, {"member": "polar (Pca2₁)", "HSE06's edges on r²SCAN+rVV10's line-up": 3.12}, {"member": "tetragonal (P4₂/nmc)", "note": "The film is reconstructed at a face, which can move a barrier by several tenths of an eV.", "HSE06's edges on r²SCAN+rVV10's line-up": 2.59}]}, {"quantity": "the mean of the two faces' electron barriers, in eV", "methods_and_checks": ["Each is a shorted, periodic stack at 0 K, relaxed in r²SCAN+rVV10 in VASP from one domain, with interfaces that the learned potential PET-MAD proposed. The other methods are single points on that structure. The electrodes are strained onto the film, by amounts and in cells that can differ between members. An alloy is one ordered arrangement. A stack with an electrode of pure Fe, Co or Ni has collinear spin, and any other has no spin, even if it's magnetic. A barrier is the distance from the Fermi level to the film's band edge, extrapolated to its outermost cations along the straight line of the electrostatic potential at its middle's atoms, whose slope is the field. In a polar (001) fluorite that line is fitted with a tail from each face, which falls to 31% a plane, so its field is the one that the middle would have without the faces' distortions. These ideal interfaces miss our marks against measured ones, which are rough, oxidised and full of defects. Our 52 barriers with HSE06's edges are a mean of 0.6 eV (28%) off, counting three that we couldn't calculate as wholly wrong, and their changes between electrodes 0.47 eV (94%), with 71% of signs right. In GaN the Fermi level always came out too near the valence band, by up to 1.2 eV. In our own tests, HSE06 in the whole stack differed from its edges alone by a mean of 0.15 eV, and by up to 0.7 (25%). An electrode twice as thick moved two stacks' barriers by up to 0.07 eV (3%), and Quantum ESPRESSO matched VASP's PBEsol barriers to a mean of 0.01 eV (under 1%). Faces of nearly the same energy can have very different barriers, and the search can miss a lower one. Between HfO₂, Hf₀.₅Zr₀.₅O₂ and ZrO₂ on one electrode, beyond the usual shift between those films, 30% of the barriers differed by over 0.25 eV (14% of their mean), and the worst by 2.5 eV, which can reverse the change on switching. So such a difference may come from the face that was found, and not from the film or electrode."], "members": [{"member": "monoclinic (P2₁/c)", "r²SCAN+rVV10": 2.14, "PBEsol": 1.8, "LDA": 1.75, "RPBE": 1.95, "TASK": 2.66}, {"member": "polar (Pca2₁)", "r²SCAN+rVV10": 2.7, "PBEsol": 2.37, "LDA": 2.28, "RPBE": 2.5, "TASK": 3.25}, {"member": "tetragonal (P4₂/nmc)", "note": "The film is reconstructed at a face, which can move a barrier by several tenths of an eV.", "r²SCAN+rVV10": 2.21, "PBEsol": 1.88, "LDA": 1.79, "RPBE": 2.05, "TASK": 2.71}], "agreement": {"margin": 0.05, "all methods": {"on_each_member's_sign": {"agree": 3, "disagree": 0}, "on_each_pair's_order": {"agree": 2, "disagree": 0, "too_close_to_tell": 1}}, "PBEsol against r²SCAN+rVV10": {"on_each_member's_sign": {"agree": 3, "disagree": 0}, "on_each_pair's_order": {"agree": 3, "disagree": 0}, "mean_difference": -0.333, "mean_absolute_difference_as_percent_of_the_mean_size": 14.2, "mean_absolute_difference_in_changes_between_members_as_percent_of_their_mean_size": 1.8}, "LDA against r²SCAN+rVV10": {"on_each_member's_sign": {"agree": 3, "disagree": 0}, "on_each_pair's_order": {"agree": 2, "disagree": 0, "too_close_to_tell": 1}, "mean_difference": -0.41, "mean_absolute_difference_as_percent_of_the_mean_size": 17.4, "mean_absolute_difference_in_changes_between_members_as_percent_of_their_mean_size": 5.4}, "RPBE against r²SCAN+rVV10": {"on_each_member's_sign": {"agree": 3, "disagree": 0}, "on_each_pair's_order": {"agree": 3, "disagree": 0}, "mean_difference": -0.183, "mean_absolute_difference_as_percent_of_the_mean_size": 7.8, "mean_absolute_difference_in_changes_between_members_as_percent_of_their_mean_size": 7.1}, "TASK against r²SCAN+rVV10": {"on_each_member's_sign": {"agree": 3, "disagree": 0}, "on_each_pair's_order": {"agree": 2, "disagree": 0, "too_close_to_tell": 1}, "mean_difference": 0.523, "mean_absolute_difference_as_percent_of_the_mean_size": 22.3, "mean_absolute_difference_in_changes_between_members_as_percent_of_their_mean_size": 8.9}}}, {"quantity": "the energy over the polar capacitor's, in meV per formula unit", "methods_and_checks": ["Each is a shorted, periodic stack at 0 K, relaxed in r²SCAN+rVV10 in VASP from one domain, with interfaces that the learned potential PET-MAD proposed. The other methods are single points on that structure. The electrodes are strained onto the film, by amounts and in cells that can differ between members. An alloy is one ordered arrangement. A stack with an electrode of pure Fe, Co or Ni has collinear spin, and any other has no spin, even if it's magnetic. These energies have no measured values to be checked against. Faces of nearly the same energy can have very different barriers, and the search can miss a lower one. Between HfO₂, Hf₀.₅Zr₀.₅O₂ and ZrO₂ on one electrode, beyond the usual shift between those films, 30% of the barriers differed by over 0.25 eV (14% of their mean), and the worst by 2.5 eV, which can reverse the change on switching. So such a difference may come from the face that was found, and not from the film or electrode."], "members": [{"member": "monoclinic (P2₁/c)", "r²SCAN+rVV10": -31.99, "PBEsol": -43.9, "LDA": -31.42, "RPBE": -87.78}, {"member": "tetragonal (P4₂/nmc)", "note": "The film is reconstructed at a face, which can move a barrier by several tenths of an eV.", "r²SCAN+rVV10": 78.76, "PBEsol": 68.48, "LDA": 74.04, "RPBE": 44.33}], "agreement": {"margin": 3.0, "all methods": {"on_each_member's_sign": {"agree": 2, "disagree": 0}, "on_each_pair's_order": {"agree": 1, "disagree": 0}}, "PBEsol against r²SCAN+rVV10": {"on_each_member's_sign": {"agree": 2, "disagree": 0}, "on_each_pair's_order": {"agree": 1, "disagree": 0}, "mean_difference": -11.1, "mean_absolute_difference_as_percent_of_the_mean_size": 20.0, "mean_absolute_difference_in_changes_between_members_as_percent_of_their_mean_size": 1.5}, "LDA against r²SCAN+rVV10": {"on_each_member's_sign": {"agree": 2, "disagree": 0}, "on_each_pair's_order": {"agree": 1, "disagree": 0}, "mean_difference": -2.08, "mean_absolute_difference_as_percent_of_the_mean_size": 4.8, "mean_absolute_difference_in_changes_between_members_as_percent_of_their_mean_size": 4.8}, "RPBE against r²SCAN+rVV10": {"on_each_member's_sign": {"agree": 2, "disagree": 0}, "on_each_pair's_order": {"agree": 1, "disagree": 0}, "mean_difference": -45.1, "mean_absolute_difference_as_percent_of_the_mean_size": 81.5, "mean_absolute_difference_in_changes_between_members_as_percent_of_their_mean_size": 19.3}}}]}